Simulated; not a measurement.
{"material": "P-3m1 SbTe(0001) on I-42d CuBSe₂(110)", "family": "junctions of semiconductors and insulators", "design": {"substrate": "CuBSe2", "film": "SbTe", "fit": 1}, "method": "Our DFT code. r²SCAN+rVV10 with PAW at 480 eV and a dipole correction, on two stoichiometric slabs that meet at one interface, in vacuum. A metal's slab is about 12 Å thick, and another's about 18 to 22 Å, or less in the densest crystals. The learned potential PET-MAD, with D3, thins the strained film, relaxes each slab's far face, and searches the placings of a few stored endings. It moves a magnetic metal, and some other magnets, only as a whole, and those thin as a usual metal does. For up to three pairs of endings, DFT then relaxes up to 6 Å on each side of the interface, with the rest of the film rigid, and the same atoms of each slab alone. The values are those of the pair with the highest work of separation less the cost of its two cuts, which is the potential's less what the bare slabs gain in DFT. Band edges are the unstrained bulk crystals' in HSE06, plus spin–orbit shifts from r²SCAN in VASP where an element is as heavy as Cu (in a magnet, only with Se, Br, Te or I). They are lined up by the atoms' potentials in each slab's middle, and followed to the interface along any field there. Where a metal's carriers enter r²SCAN's own bands, they are read just behind the relaxed atoms. The crystals were relaxed once beforehand in VASP's r²SCAN+rVV10, and PET-MAD ranked their faces.", "check_against_measurements": {"summary": "The valence offsets were compared with published measurements on 103 pairs, whatever face was measured, and the conduction offsets on 40, many of them derived from measured gaps. They were 0.91 and 0.93 eV off (root mean square). Half of the valence offsets were within 0.38 eV, but 19 missed by over 1 eV, and the worst by 3.9 eV. Sorted afterwards, those with a face that is said to be made neutral by a partly filled plane, or with a warning of a field, did no better than predicting no change, and those with a gap of over 6 eV were about 1.2 eV off. The work and the dipole are unchecked. About a fifth of the library was added after this comparison: most of its magnets, ordered alloys and semimetals, every crystal of over 24 atoms, and those with Pr, Nd or a noble gas.", "properties": {"valence offset": {"bar": "missed, with a mean error in a change of 0.92 eV, against a bar of 0.35 and 1.76 for predicting no change", "least_change_taken_as_resolved": "0.95 eV"}, "conduction offset": {"bar": "missed, with a mean error in a change of 0.70 eV, against a bar of 0.35 and 1.42 for predicting no change", "least_change_taken_as_resolved": "0.95 eV"}}}, "known_limit": "Our DFT code often warns that a k-mesh, which is shifted off Γ, lacks the crystal's symmetry. For 107 bulk crystals with that warning, the HSE06 gaps were within 0.1 eV of VASP's. Its effect on the slabs is untested.", "no_result": "The band edges of bulk SbTe couldn't be calculated, so no DFT was run on the interface. The electrons did not reach self-consistency.", "run_times": ["r²SCAN+rVV10 potentials and edges of a bulk crystal in our DFT code, 2 runs (8 to 12 atoms): 6 to 9 s each on 16 vCPUs (AMD EPYC).", "HSE06 band edges of a bulk crystal in our DFT code, 2 runs (8 to 12 atoms): 15 to 38 s each on 16 vCPUs (AMD EPYC).", "structure search with the learned potential PET-MAD and D3 (204 atoms): 307 s on 16 vCPUs (AMD EPYC)."]}